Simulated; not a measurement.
{"formula": "AcMgH5", "space_group": "Cmcm", "property": "orbital make-up of the electronic states", "method": {"name": "r²SCAN, with Löwdin's projections of the states", "program": "our DFT code", "known_error": "In our tests on 61 crystals, our DFT code and VASP agreed within 0.05 eV on a centre and 1 point on a share nine times in ten, but another choice of orbitals often changes a share by 10 to 60% of itself, and typically moves a centre by 0.1 eV, or by 0.3 for an early metal's d and 0.7 for a metal's p."}, "notes": ["Our DFT code projects the states on free atoms' orbitals, made orthogonal by Löwdin's method, and our own script averages over energy, so counts and shares are approximate.", "A shell's centre is the mean energy of the middle 80% of its filled states, over all its element's atoms, and its marks are the means around their 10% and 90% points. Its count includes its share of the bonds, so a formally empty shell has one too.", "Energies are from the valence-band top, and states are counted down to −12 eV, or −17 for Ac 6d. A shell may have gaps between its marks, so its centre is a mean and needn't be a level. Weight in a distant band can pull a mark far out, and the centre too.", "The shares of the highest filled and the lowest empty state are means over any states that are degenerate with them. Those within 0.3 eV can differ, since a flatter band nearby can outweigh that state.", "The rest of the states lies in shells that aren't named, such as most elements' outer s, or in no orbital, as between the atoms. Most metals' empty p shells aren't projected on, so their neighbours' counts and shares take in part of that weight.", "The d shell of Ac is wide enough to take in part of the neighbours' states, so its weight in the filled states can be too high.", "The f shell of Ac is empty in the free atom, so its count is mixed in from other states, and its weight in the filled states depends much on the projection.", "r²SCAN puts the empty f levels of Ac too low, so their share of the lowest empty states can be too high.", "The values leave out spin–orbit coupling.", "The remaining notes are on the crystal's structure and ground state.", "The gap in r²SCAN is typically 20 to 30% too narrow, by our tests."], "values": {"filled_shells": {"Ac 6d": {"electrons_per_atom": 2.0, "centre_eV": -2.6, "lower_mark_eV": -4.6, "upper_mark_eV": -1.0}, "Ac 5f": {"electrons_per_atom": 0.5, "centre_eV": -1.56, "lower_mark_eV": -3.6, "upper_mark_eV": -0.3}, "H 1s": {"electrons_per_atom": 1.3, "centre_eV": -2.35, "lower_mark_eV": -4.7, "upper_mark_eV": -0.5}}, "shares_within_0.3_eV_of_the_valence_band_top_percent": {"H 1s": 76, "Ac 5f": 13, "Ac 6d": 8, "the rest": 3}, "shares_within_0.3_eV_of_the_conduction_band_bottom_percent": {"Ac 6d": 56, "Ac 5f": 13, "H 1s": 2, "the rest": 29}, "shares_of_the_highest_filled_state_percent": {"H 1s": 80, "Ac 5f": 12, "Ac 6d": 7, "the rest": 1}, "shares_of_the_lowest_empty_state_percent": {"Ac 6d": 55, "Ac 5f": 13, "H 1s": 1, "the rest": 31}}, "structure": {"cell": {"a": 4.575, "b": 12.958, "c": 5.103}, "sites": [["Ac", "4c", 0, 0.1474, 0.25], ["Mg", "4c", 0, 0.4265, 0.25], ["H", "4c", 0, 0.8527, 0.25], ["H", "8e", 0.2442, 0, 0], ["H", "8f", 0, 0.3203, 0.51]], "relaxed_in": "r²SCAN", "starting_structure": "a guess, made by putting other elements into another crystal's structure, and relaxing or resizing it with learned potentials"}, "ground_state": {"method": "r²SCAN", "program": "our DFT code", "energy_above_hull_meV_per_atom": 5, "magnetic_order": "none"}, "run_times": {"this_property": ["Our DFT code, r²SCAN single point with density of states (14 atoms, 180 k-points, 1,859-point k-mesh for the density of states): 23 s on 16 vCPUs (Intel Xeon)."]}}